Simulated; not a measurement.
{"formula": "GdBe3As3", "space_group": "R-3", "property": "magnetic ordering temperature, exchange couplings and magnons", "method": {"name": "r²SCAN fit to collinear orders' energies, with a classical Monte Carlo", "program": "The DFT code and UppASD 6.0.2", "known_error": "Our tests had too few crystals with such spins to give its error."}, "notes": ["The couplings are from the energies of collinear orders, with the relaxed crystal held. 13 runs were made, in cells of up to 28 atoms. The k-meshes have 48 to 81 points.", "The magnons are from linear spin-wave theory without anisotropy.", "The Curie–Weiss temperature is much rougher than an ordering temperature, and can have the wrong sign where couplings compete.", "A coupling's neighbours are the number of such pairs that an atom of its first site has, on average.", "With the same couplings, quantum spins S would have mean-field and Curie–Weiss temperatures (S + 1)/S times as large as these classical ones.", "The model leaves out the spins' dipolar energy, which matters where they order at a few kelvin.", "The remaining notes are on the crystal's structure and ground state.", "r²SCAN can choose the wrong magnetic order, or give one to a crystal that really has none."], "caution": "The crystal's structure or ground state is in some doubt; see the notes after the results.", "values": {"neel_temperature_K": 11, "mean_field_temperature_K": 16, "curie_weiss_temperature_K": 6.7, "model_keeps_the_order": true, "magnon_bandwidth_meV": 2.3, "fastest_magnon_speed_km_per_s": 0.3, "mean_spins_with_what_they_induce_μB": {"Gd": 7.0}, "chief_couplings": [{"pair": "Gd–Gd", "distance_Å": 3.83, "neighbours": 3, "spins": "parallel", "J_meV": 1.08}, {"pair": "Gd–Gd", "distance_Å": 6.64, "neighbours": 1, "spins": "opposed", "J_meV": 0.2}, {"pair": "Gd–Gd", "distance_Å": 6.64, "neighbours": 6, "spins": "parallel", "J_meV": -0.08}, {"pair": "Gd–Gd", "distance_Å": 7.66, "neighbours": 3, "spins": "parallel", "J_meV": 0.07}, {"pair": "Gd–Gd", "distance_Å": 7.69, "neighbours": 3, "spins": "opposed", "J_meV": -0.35}, {"pair": "Gd–Gd", "distance_Å": 7.69, "neighbours": 6, "spins": "opposed", "J_meV": -0.07}]}, "structure": {"cell": {"a": 6.635, "c": 19.994}, "sites": [["Gd", "6c", 0, 0, 0.1663], ["Be", "18f", 0.0011, 0.3307, 0.9584], ["As", "18f", 0.0007, 0.3286, 0.4083]], "relaxed_in": "r²SCAN", "starting_structure": "a guess, made by putting other elements into another crystal's structure, and relaxing or resizing it with learned potentials"}, "ground_state": {"method": "r²SCAN", "program": "dft", "energy_above_hull_meV_per_atom": 0, "magnetic_order": "antiferromagnetic"}, "notes_on_the_results": {"notes": ["They are fitted to E = −Σ J e·e over pairs of unit vectors, so a positive J favours parallel spins. There are 6 couplings, out to 7.7 Å, which take in those of longer bonds. The fit misses the energies by 0.01 meV per spin, where those energies span 4.3 meV per spin.", "All of one atom's couplings add up to: Gd +4.21 meV. In such a sum each counts as positive where it favours this order. In the model, parallel spins lie 1.2 meV per spin above this order, with the structure held.", "In the model this order is stable against every small turn, so no spiral, canting or other order lies lower.", "The remaining notes are on the crystal's structure and ground state.", "In r²SCAN, a gap as narrow as this crystal's is often half the real one, or less."]}, "run_times": {"this_property": ["r²SCAN single point, 11 runs (28 atoms, spin-polarised): from 8 s (49 k-points) to 53 s (48 k-points) on 16 vCPUs (Intel Xeon), summing to 4.6 min.", "r²SCAN single point, 2 runs (14 atoms, 81 k-points, spin-polarised): 31 to 43 s each on 4 vCPUs (AMD EPYC).", "UppASD, classical Heisenberg Monte Carlo temperature scan with the model's ground state and spin waves (4 spins and 44 couplings per cell, supercells of some thousands of spins): 25 s on 16 vCPUs (Intel Xeon).", "Together these used 85 vCPU-minutes."]}}